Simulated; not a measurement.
{"formula": "Ba3LaTc2O9", "space_group": "P6_3/mmc", "property": "Bader charges", "method": {"name": "r²SCAN, with Bader's analysis of the density", "program": "our DFT code", "known_error": "In our tests on over 100 crystals, our DFT code's and VASP's mean charges of an element differed by 0.01 e in the median, and by about 0.3 e at most, in perchlorates, where our DFT code's match a calculation with all the electrons."}, "notes": ["A Bader charge is not an oxidation state: in a salt it's usually smaller, and in an alloy it also counts how the atoms share the space.", "Our own script averages the atoms' charges, and gives any maximum of the density on a bond between two like atoms of a non-metal or metalloid to those atoms.", "Electrons between the atoms, as in an electride, count as an atom's unless the density has a maximum there.", "The remaining notes are on the crystal's structure and ground state.", "Without a U, r²SCAN can turn an insulating oxide or halide with moments into a metal.", "r²SCAN can give a metal moments that are too large, or that the real one lacks, and can choose the wrong order."], "caution": "The crystal's structure or ground state is in some doubt; see the notes after the results.", "values": {"mean_charges_e": {"Ba": 1.6, "La": 2.09, "Tc": 2.13, "O": -1.24}, "mean_basin_volumes_Å3": {"Ba": 23.7, "La": 17.7, "Tc": 9.7, "O": 13.9}}, "structure": {"cell": {"a": 5.987, "c": 15.012}, "sites": [["Ba", "2b", 0, 0, 0.25], ["Ba", "4f", "1/3", "2/3", 0.1116], ["La", "2a", 0, 0, 0], ["Tc", "4f", "1/3", "2/3", 0.6675], ["O", "6h", 0.5072, 0.0144, 0.25], ["O", "12k", 0.178, 0.356, 0.5975]], "relaxed_in": "r²SCAN", "starting_structure": "a guess, made by putting other elements into another crystal's structure, and relaxing or resizing it with learned potentials"}, "ground_state": {"method": "r²SCAN", "program": "our DFT code", "energy_above_hull_meV_per_atom": 18, "magnetic_order": "antiferromagnetic"}, "notes_on_the_results": {"notes": ["The remaining notes are on the crystal's structure and ground state.", "The Tc ions lie on a symmetry axis and, by a rough count from the net moment, may have their d level partly filled. Uniform strains that split it led to no clearly lower state, but no run started from a Jahn–Teller distortion that alternates from ion to ion. So r²SCAN could have missed a gap that needs such a distortion, or an order of the orbitals or charges.", "The ground state's Fermi level lies about 0.2 eV below a gap of about 1.0 eV, with 2 holes between them for every 30 atoms."]}, "run_times": {"this_property": ["Our DFT code, r²SCAN single point with Bader charges (30 atoms, 400 k-points, spin-polarised): 2.2 min on 16 vCPUs (Intel Xeon)."]}}